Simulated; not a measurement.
{"formula": "La3IO8", "space_group": "Cmcm", "property": "effective masses", "method": {"name": "r²SCAN without spin–orbit coupling or phonons, as the bare bands' conductivity masses, averaged over each edge's carriers at 300 K", "program": "The DFT code and BoltzTraP2 26.3.1", "known_error": "In our tests against HSE06 with spin–orbit coupling, r²SCAN's mean masses were 8% off for the electrons of 12 semiconductors and 13% off for the holes of nine, which were mostly too light."}, "notes": ["A carrier's mass is the harmonic mean over directions.", "The distance to the next band is the least at one k-point, among the states within 0.1 eV of the edge.", "The remaining notes are on the crystal's structure and ground state.", "The gap in r²SCAN is typically 20 to 30% too narrow, by our tests."], "values": {"electron_mass_mₑ": 1.0, "electron_masses_by_direction_mₑ": {"along c": 0.65, "along b": 1.3, "along a": 1.8}, "electron_density_of_states_mass_mₑ": 1.0, "effective_density_of_conduction_states_at_300_K_per_cm3": 2.7e+19, "conduction_bottom_at": "Γ", "distance_to_the_next_conduction_band_eV": 0.29, "hole_mass_mₑ": 2.6, "hole_masses_by_direction_mₑ": {"along b": 1.6, "along a": 2.6, "along c": 5.9}, "hole_density_of_states_mass_mₑ": 3.0, "effective_density_of_valence_states_at_300_K_per_cm3": 1.3e+20, "valence_top_at": "Γ", "distance_to_the_next_valence_band_eV": 0.01}, "structure": {"cell": {"a": 8.856, "b": 12.495, "c": 6.198}, "sites": [["La", "4c", 0, 0.1035, 0.25], ["La", "8g", 0.2197, 0.3906, 0.25], ["I", "4c", 0, 0.6853, 0.25], ["O", "4c", 0, 0.5364, 0.25], ["O", "4c", 0, 0.8365, 0.25], ["O", "8e", 0.1587, 0, 0], ["O", "8f", 0, 0.307, 0.0522], ["O", "8g", 0.2143, 0.6916, 0.25]], "relaxed_in": "r²SCAN", "starting_structure": "a guess, made by putting other elements into another crystal's structure, and relaxing or resizing it with learned potentials"}, "ground_state": {"method": "r²SCAN", "program": "dft", "energy_above_hull_meV_per_atom": 0, "magnetic_order": "none"}, "run_times": {"this_property": ["r²SCAN single point with band energies, 5 runs (24 atoms, 36 k-points): from 6 s (bands at 39 k-points) to 58 s (bands at 320 k-points) on 16 vCPUs, summing to 2.4 min.", "BoltzTraP2, band interpolation and Boltzmann transport (24 atoms, 8 bands, 365 irreducible k-points): 5 s on 4 vCPUs (AMD EPYC).", "Together these used 39 vCPU-minutes."]}}